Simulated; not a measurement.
{"series": "Thermal ALD from Rh(EtCp)(cod) and NH3", "what_changes": "the film or its face", "about": "These values are gathered from the members' own records, and the series may have further members that aren't given here. A pair of members is compared in the methods that have both. The methods disagree on it if two put it in opposite orders, each by more than any stated margin, and it's otherwise too close to tell if one is within that margin. Signs are counted likewise. A percentage is null where the mean size is within the margin. Agreement between methods doesn't show that they're right.", "quantities": [{"quantity": "the lowest temperature at which the film grows, limited or not, in K", "methods_and_checks": ["Our own mean-field simulations of thermal ALD on one face of the film, every 25 °C from 50 to 650 °C, with rate constants from plane-wave DFT: rev-vdW-DF2's structures and vibrations, and each functional's single points. Doses are 10 Pa of the precursor for 2 s and 100 Pa of each co-reactant for 10 s. optB88-vdW is close kin to rev-vdW-DF2, and RPBE has no dispersion, which can give a molecule a false barrier to landing. The model has only the film's own surface and buries free carbon only where a quantity says so, so it can miss the decomposition that ends a real window. It assumes that by-products never return, so that an uphill cycle can run, that a dose of Si or B limits itself, and that just one layer of a compound film can react in a cycle, and mixes freely. It also assumes that H and a co-reactant's own species don't crowd the precursor's, though in DFT's layers they do. Many windows rest on that, so a note gives rev-vdW-DF2's value with shared crowding where it differs. Each cycle has its own list of steps, whose choice can change a carbon-bearing precursor's growth hundreds of times, and decide whether there is any. A full layer can jam, since a step's products need their whole size in it, which can give a false lack of growth. Growth can be very sensitive to those sizes: making one residue 7% smaller cut one cycle's a hundredfold, and giving fragments that differ only in H their own sizes, in place of one, moved some onsets by over 200 K, in several functionals alike. Growth counts as the film's where it's near its composition, the precursor doesn't go on depositing with its residues, and no one foreign solid stays favoured, with over one atom a nm² of its foreign elements on the face, through all the doses (in unlimited growth, the precursor's) of the last cycle, or of most of the last ones where they swing. One usually is after some dose, so a real film may be impure. Growth doesn't count as self-limited where a longer dose of the precursor, or of a co-reactant with Al or Zn, was found to raise the deposit steeply, to several layers. All four functionals put every checked deposition from a halide, a carbonyl or RuO4 too far uphill, by about half of its enthalpy's mean size, so a lack of growth, or etching, may be false even where they agree. This model missed our pass mark against published processes (70% of each outcome right, and temperatures within 50 K, better than guessing their median and 75% in order). So did an earlier version, whose cases guided its changes. It ran at its own doses, on flat faces, and is fitted to no case, but wasn't built blind to any. Growth counted, self-limited or not, at any temperature that the paper tried, unless one foreign solid stayed favoured. The figures are rev-vdW-DF2's. Its new cases are too few for a pass. Of 6 processes that grew the metal, it grew it in 3, but all of those are just old cases with one more dose. In 6 that grew an oxide or a nitride, it grew no metal, but nothing else either. For 7 precursors, its temperatures of decomposition were a mean 219 K from the published ones (42% of the absolute temperature; +162 K with its sign), or 120 K (23%; +40 K) if their carbon can become graphite, against 85 K for guessing their median. Many of the published ones are only upper bounds, and one is disputed. On the old cases, which are no test of the changes, it grew the metal in 19 of the 24 that did (RPBE in 4, and rev-vdW-DF2 in 2 if every adsorbate crowds every other), and wrongly in 3 of the 11 that didn't. It was off by 78 K (16%; +58 K) in 18 lowest reported temperatures of growth, against 47 K for guessing, and by 267 K (50%; +255 K) in 8 of decomposition, or 126 K (24%; +37 K) with graphite, against 86 K. Temperatures outside 50 to 650 °C count as those ends, and without graphite 9 of the 15 precursors didn't decompose below 650 °C. Most of the processes that grew the metal burn the ligands of Ru, Rh or Ir, and none confirms the model's growth from a chloride, or of a silicide or an aluminide. The model also missed our pass mark on published processes for Co, Cu, Ni, Pt, W and four nitrides, with no silicide or aluminide among them. They were listed beforehand, but the model was then changed after runs on closely related cycles, and a few weren't calculated. In rev-vdW-DF2 it grew the metal in 13 of 15 that did (7 if every adsorbate crowds every other, and 4 in RPBE), though two of those were only a Cu precursor's own decomposition. The count stayed at 13 until more of nitrogen's steps were added, which made it 14, but that came after these results had been seen, so the gain is no test. It grew the metal in just 2 of 12 more that had been set aside as poorer tests. It grew a conducting nitride in 2 of 10 that did, and only from 450 °C. Of 28 that gave an oxide, another nitride or nothing, it wrongly grew the conductor in 11 (4 with that crowding), and nothing in 14. With O₂ or O₃ as the only co-reactant, all 12 processes of Co, Cu, Ni and W really gave oxides, but it gave the metal in 7. It was off by a mean 122 K (23% of the absolute temperature; +89 K with its sign) in 11 lowest reported temperatures of growth, most of all on the nitrides, against 79 K for guessing their median. In 11 temperatures of decomposition, many only bounds and none on Cu or Ni, it was off by 264 K (51%; +264 K), or 135 K (26%; +84 K) with graphite, against 66 K. Those figures count as 650 °C the 2 that didn't grow below that, and the 7 that didn't decompose (1 with graphite)."], "members": [{"member": "Rh(100)", "note": "None up to 923 K in RPBE. With shared crowding, none. The cycles already deposit from 748 K in optB88-vdW (solid C), and only the favouring of that solid keeps this from counting. How much of it would form wasn't calculated. At 475 °C rev-vdW-DF2 favours solid C after Rh(EtCp)(cod), by 0.66 eV an atom. The model keeps such atoms on top, for another dose to remove, so a real film may be less pure, or that solid. The precursor's carbon has no sink in the model's main runs, so any that stays shuts the face, and limits the growth by assumption. A lack of deposition by the precursor alone, or a window's upper end, is therefore no sign that it's stable. In the other limit, if its carbon can also become graphite with no barrier, which may be too easy, the precursor alone first goes on depositing at 275 °C in rev-vdW-DF2. Only bare C atoms and chains become graphite, so any other fragments can jam the face, and delay that by over 100 K. At 500 °C in optB88-vdW the cycles don't settle, but swing, and their mean is given. Such swings need the model's uniform layer, and may not be real. Near or below the simulated amounts of N*, DFT's layers rebuild the face or react, so their saturation is unsure, and a real face may go on reacting.", "rev-vdW-DF2": 748.0, "r²SCAN+rVV10": 748.0, "optB88-vdW": 773.0}, {"member": "Rh(111)", "note": "None up to 923 K in RPBE. With shared crowding, none. The cycles already deposit from 648 K in rev-vdW-DF2 (solid C), 673 K in r²SCAN+rVV10 (solid C) and 623 K in optB88-vdW (solid C), and only the favouring of that solid keeps this from counting. How much of it would form wasn't calculated. At 400 °C rev-vdW-DF2 favours solid C after Rh(EtCp)(cod), by 0.83 eV an atom. The model keeps such atoms on top, for another dose to remove, so a real film may be less pure, or that solid. The precursor's carbon has no sink in the model's main runs, so any that stays shuts the face, and limits the growth by assumption. A lack of deposition by the precursor alone, or a window's upper end, is therefore no sign that it's stable. In the other limit, if its carbon can also become graphite with no barrier, which may be too easy, the precursor alone first goes on depositing at 325 °C in rev-vdW-DF2. Only bare C atoms and chains become graphite, so any other fragments can jam the face, and delay that by over 100 K. At 375 °C in rev-vdW-DF2; 375 to 400 °C in r²SCAN+rVV10; 350 to 400 °C in optB88-vdW the cycles don't settle, but swing, and their mean is given. Such swings need the model's uniform layer, and may not be real.", "rev-vdW-DF2": 673.0, "r²SCAN+rVV10": 698.0, "optB88-vdW": 673.0}, {"member": "Rh(211)", "note": "None up to 923 K in RPBE. With shared crowding, 848 K. The cycles already deposit from 598 K in rev-vdW-DF2 (solid C), 648 K in r²SCAN+rVV10 (solid C) and 598 K in optB88-vdW (solid C), and only the favouring of that solid keeps this from counting. How much of it would form wasn't calculated. At 400 °C rev-vdW-DF2 favours solid C after Rh(EtCp)(cod), by 0.73 eV an atom. The model keeps such atoms on top, for another dose to remove, so a real film may be less pure, or that solid. In the model all sites are alike, and each fragment and top has the best place that was found, so on this face every site can act as the step's edge, and the terraces have no paths of their own. As the precursor lands, a ligand already lets go of much of its hold on the metal, so its binding includes that, and its first barriers aren't those of the whole molecule. Whether a search finds such a form is partly chance, and can make similar precursors' binding differ by over 2 eV. The precursor's carbon has no sink in the model's main runs, so any that stays shuts the face, and limits the growth by assumption. A lack of deposition by the precursor alone, or a window's upper end, is therefore no sign that it's stable. In the other limit, if its carbon can also become graphite with no barrier, which may be too easy, the precursor alone first goes on depositing at 275 °C in rev-vdW-DF2. Only bare C atoms and chains become graphite, so any other fragments can jam the face, and delay that by over 100 K. At 350 °C in optB88-vdW the cycles don't settle, but swing, and their mean is given. Such swings need the model's uniform layer, and may not be real.", "rev-vdW-DF2": 648.0, "r²SCAN+rVV10": 673.0, "optB88-vdW": 623.0}], "agreement": {"margin": 25.0, "all methods": {"on_each_member's_sign": {"agree": 3, "disagree": 0}, "on_each_pair's_order": {"agree": 2, "disagree": 0, "too_close_to_tell": 1}}, "r²SCAN+rVV10 against rev-vdW-DF2": {"on_each_member's_sign": {"agree": 3, "disagree": 0}, "on_each_pair's_order": {"agree": 2, "disagree": 0, "too_close_to_tell": 1}, "mean_difference": 16.7, "mean_absolute_difference_as_percent_of_the_mean_size": 2.4, "mean_absolute_difference_in_changes_between_members_as_percent_of_their_mean_size": 25.0}, "optB88-vdW against rev-vdW-DF2": {"on_each_member's_sign": {"agree": 3, "disagree": 0}, "on_each_pair's_order": {"agree": 2, "disagree": 0, "too_close_to_tell": 1}, "mean_difference": 0.0, "mean_absolute_difference_as_percent_of_the_mean_size": 2.4, "mean_absolute_difference_in_changes_between_members_as_percent_of_their_mean_size": 50.0}}}, {"quantity": "the lowest temperature at which one dose of the precursor by itself leaves a C atom a nm² in broken ligands, in K", "methods_and_checks": ["Our own mean-field simulations of thermal ALD on one face of the film, every 25 °C from 50 to 650 °C, with rate constants from plane-wave DFT: rev-vdW-DF2's structures and vibrations, and each functional's single points. Doses are 10 Pa of the precursor for 2 s and 100 Pa of each co-reactant for 10 s. optB88-vdW is close kin to rev-vdW-DF2, and RPBE has no dispersion, which can give a molecule a false barrier to landing. The model has only the film's own surface and buries free carbon only where a quantity says so, so it can miss the decomposition that ends a real window. It assumes that by-products never return, so that an uphill cycle can run, that a dose of Si or B limits itself, and that just one layer of a compound film can react in a cycle, and mixes freely. It also assumes that H and a co-reactant's own species don't crowd the precursor's, though in DFT's layers they do. Many windows rest on that, so a note gives rev-vdW-DF2's value with shared crowding where it differs. Each cycle has its own list of steps, whose choice can change a carbon-bearing precursor's growth hundreds of times, and decide whether there is any. A full layer can jam, since a step's products need their whole size in it, which can give a false lack of growth. Growth can be very sensitive to those sizes: making one residue 7% smaller cut one cycle's a hundredfold, and giving fragments that differ only in H their own sizes, in place of one, moved some onsets by over 200 K, in several functionals alike. Growth counts as the film's where it's near its composition, the precursor doesn't go on depositing with its residues, and no one foreign solid stays favoured, with over one atom a nm² of its foreign elements on the face, through all the doses (in unlimited growth, the precursor's) of the last cycle, or of most of the last ones where they swing. One usually is after some dose, so a real film may be impure. Growth doesn't count as self-limited where a longer dose of the precursor, or of a co-reactant with Al or Zn, was found to raise the deposit steeply, to several layers. All four functionals put every checked deposition from a halide, a carbonyl or RuO4 too far uphill, by about half of its enthalpy's mean size, so a lack of growth, or etching, may be false even where they agree. This model missed our pass mark against published processes (70% of each outcome right, and temperatures within 50 K, better than guessing their median and 75% in order). So did an earlier version, whose cases guided its changes. It ran at its own doses, on flat faces, and is fitted to no case, but wasn't built blind to any. Growth counted, self-limited or not, at any temperature that the paper tried, unless one foreign solid stayed favoured. The figures are rev-vdW-DF2's. Its new cases are too few for a pass. Of 6 processes that grew the metal, it grew it in 3, but all of those are just old cases with one more dose. In 6 that grew an oxide or a nitride, it grew no metal, but nothing else either. For 7 precursors, its temperatures of decomposition were a mean 219 K from the published ones (42% of the absolute temperature; +162 K with its sign), or 120 K (23%; +40 K) if their carbon can become graphite, against 85 K for guessing their median. Many of the published ones are only upper bounds, and one is disputed. On the old cases, which are no test of the changes, it grew the metal in 19 of the 24 that did (RPBE in 4, and rev-vdW-DF2 in 2 if every adsorbate crowds every other), and wrongly in 3 of the 11 that didn't. It was off by 78 K (16%; +58 K) in 18 lowest reported temperatures of growth, against 47 K for guessing, and by 267 K (50%; +255 K) in 8 of decomposition, or 126 K (24%; +37 K) with graphite, against 86 K. Temperatures outside 50 to 650 °C count as those ends, and without graphite 9 of the 15 precursors didn't decompose below 650 °C. Most of the processes that grew the metal burn the ligands of Ru, Rh or Ir, and none confirms the model's growth from a chloride, or of a silicide or an aluminide. The model also missed our pass mark on published processes for Co, Cu, Ni, Pt, W and four nitrides, with no silicide or aluminide among them. They were listed beforehand, but the model was then changed after runs on closely related cycles, and a few weren't calculated. In rev-vdW-DF2 it grew the metal in 13 of 15 that did (7 if every adsorbate crowds every other, and 4 in RPBE), though two of those were only a Cu precursor's own decomposition. The count stayed at 13 until more of nitrogen's steps were added, which made it 14, but that came after these results had been seen, so the gain is no test. It grew the metal in just 2 of 12 more that had been set aside as poorer tests. It grew a conducting nitride in 2 of 10 that did, and only from 450 °C. Of 28 that gave an oxide, another nitride or nothing, it wrongly grew the conductor in 11 (4 with that crowding), and nothing in 14. With O₂ or O₃ as the only co-reactant, all 12 processes of Co, Cu, Ni and W really gave oxides, but it gave the metal in 7. It was off by a mean 122 K (23% of the absolute temperature; +89 K with its sign) in 11 lowest reported temperatures of growth, most of all on the nitrides, against 79 K for guessing their median. In 11 temperatures of decomposition, many only bounds and none on Cu or Ni, it was off by 264 K (51%; +264 K), or 135 K (26%; +84 K) with graphite, against 66 K. Those figures count as 650 °C the 2 that didn't grow below that, and the 7 that didn't decompose (1 with graphite)."], "members": [{"member": "Rh(100)", "note": "Perhaps lower in rev-vdW-DF2, r²SCAN+rVV10 and optB88-vdW. The precursor's carbon has no sink in the model's main runs, so any that stays shuts the face, and limits the growth by assumption. A lack of deposition by the precursor alone, or a window's upper end, is therefore no sign that it's stable. In the other limit, if its carbon can also become graphite with no barrier, which may be too easy, the precursor alone first goes on depositing at 275 °C in rev-vdW-DF2. Only bare C atoms and chains become graphite, so any other fragments can jam the face, and delay that by over 100 K.", "rev-vdW-DF2": 323.0, "r²SCAN+rVV10": 323.0, "optB88-vdW": 323.0, "RPBE": 873.0}, {"member": "Rh(111)", "note": "None up to 923 K in RPBE. Perhaps lower in rev-vdW-DF2, r²SCAN+rVV10 and optB88-vdW. The precursor's carbon has no sink in the model's main runs, so any that stays shuts the face, and limits the growth by assumption. A lack of deposition by the precursor alone, or a window's upper end, is therefore no sign that it's stable. In the other limit, if its carbon can also become graphite with no barrier, which may be too easy, the precursor alone first goes on depositing at 325 °C in rev-vdW-DF2. Only bare C atoms and chains become graphite, so any other fragments can jam the face, and delay that by over 100 K.", "rev-vdW-DF2": 323.0, "r²SCAN+rVV10": 323.0, "optB88-vdW": 323.0}, {"member": "Rh(211)", "note": "None up to 923 K in RPBE. Perhaps lower in rev-vdW-DF2, r²SCAN+rVV10 and optB88-vdW. In the model all sites are alike, and each fragment and top has the best place that was found, so on this face every site can act as the step's edge, and the terraces have no paths of their own. As the precursor lands, a ligand already lets go of much of its hold on the metal, so its binding includes that, and its first barriers aren't those of the whole molecule. Whether a search finds such a form is partly chance, and can make similar precursors' binding differ by over 2 eV. The precursor's carbon has no sink in the model's main runs, so any that stays shuts the face, and limits the growth by assumption. A lack of deposition by the precursor alone, or a window's upper end, is therefore no sign that it's stable. In the other limit, if its carbon can also become graphite with no barrier, which may be too easy, the precursor alone first goes on depositing at 275 °C in rev-vdW-DF2. Only bare C atoms and chains become graphite, so any other fragments can jam the face, and delay that by over 100 K.", "rev-vdW-DF2": 323.0, "r²SCAN+rVV10": 323.0, "optB88-vdW": 323.0}], "agreement": {"margin": 25.0, "all methods but RPBE": {"on_each_member's_sign": {"agree": 3, "disagree": 0}, "on_each_pair's_order": {"agree": 0, "disagree": 0, "too_close_to_tell": 3}}, "all methods": {"on_each_member's_sign": {"agree": 3, "disagree": 0}, "on_each_pair's_order": {"agree": 0, "disagree": 0, "too_close_to_tell": 3}}, "r²SCAN+rVV10 against rev-vdW-DF2": {"on_each_member's_sign": {"agree": 3, "disagree": 0}, "on_each_pair's_order": {"agree": 0, "disagree": 0, "too_close_to_tell": 3}, "mean_difference": 0.0, "mean_absolute_difference_as_percent_of_the_mean_size": 0.0, "mean_absolute_difference_in_changes_between_members_as_percent_of_their_mean_size": null}, "optB88-vdW against rev-vdW-DF2": {"on_each_member's_sign": {"agree": 3, "disagree": 0}, "on_each_pair's_order": {"agree": 0, "disagree": 0, "too_close_to_tell": 3}, "mean_difference": 0.0, "mean_absolute_difference_as_percent_of_the_mean_size": 0.0, "mean_absolute_difference_in_changes_between_members_as_percent_of_their_mean_size": null}}}, {"quantity": "the lowest temperature at which the precursor by itself goes on depositing if its carbon can also become graphite with no barrier, in K", "methods_and_checks": ["Our own mean-field simulations of thermal ALD on one face of the film, every 25 °C from 50 to 650 °C, with rate constants from plane-wave DFT: rev-vdW-DF2's structures and vibrations, and each functional's single points. Doses are 10 Pa of the precursor for 2 s and 100 Pa of each co-reactant for 10 s. optB88-vdW is close kin to rev-vdW-DF2, and RPBE has no dispersion, which can give a molecule a false barrier to landing. The model has only the film's own surface and buries free carbon only where a quantity says so, so it can miss the decomposition that ends a real window. It assumes that by-products never return, so that an uphill cycle can run, that a dose of Si or B limits itself, and that just one layer of a compound film can react in a cycle, and mixes freely. It also assumes that H and a co-reactant's own species don't crowd the precursor's, though in DFT's layers they do. Many windows rest on that, so a note gives rev-vdW-DF2's value with shared crowding where it differs. Each cycle has its own list of steps, whose choice can change a carbon-bearing precursor's growth hundreds of times, and decide whether there is any. A full layer can jam, since a step's products need their whole size in it, which can give a false lack of growth. Growth can be very sensitive to those sizes: making one residue 7% smaller cut one cycle's a hundredfold, and giving fragments that differ only in H their own sizes, in place of one, moved some onsets by over 200 K, in several functionals alike. Growth counts as the film's where it's near its composition, the precursor doesn't go on depositing with its residues, and no one foreign solid stays favoured, with over one atom a nm² of its foreign elements on the face, through all the doses (in unlimited growth, the precursor's) of the last cycle, or of most of the last ones where they swing. One usually is after some dose, so a real film may be impure. Growth doesn't count as self-limited where a longer dose of the precursor, or of a co-reactant with Al or Zn, was found to raise the deposit steeply, to several layers. All four functionals put every checked deposition from a halide, a carbonyl or RuO4 too far uphill, by about half of its enthalpy's mean size, so a lack of growth, or etching, may be false even where they agree. This model missed our pass mark against published processes (70% of each outcome right, and temperatures within 50 K, better than guessing their median and 75% in order). So did an earlier version, whose cases guided its changes. It ran at its own doses, on flat faces, and is fitted to no case, but wasn't built blind to any. Growth counted, self-limited or not, at any temperature that the paper tried, unless one foreign solid stayed favoured. The figures are rev-vdW-DF2's. Its new cases are too few for a pass. Of 6 processes that grew the metal, it grew it in 3, but all of those are just old cases with one more dose. In 6 that grew an oxide or a nitride, it grew no metal, but nothing else either. For 7 precursors, its temperatures of decomposition were a mean 219 K from the published ones (42% of the absolute temperature; +162 K with its sign), or 120 K (23%; +40 K) if their carbon can become graphite, against 85 K for guessing their median. Many of the published ones are only upper bounds, and one is disputed. On the old cases, which are no test of the changes, it grew the metal in 19 of the 24 that did (RPBE in 4, and rev-vdW-DF2 in 2 if every adsorbate crowds every other), and wrongly in 3 of the 11 that didn't. It was off by 78 K (16%; +58 K) in 18 lowest reported temperatures of growth, against 47 K for guessing, and by 267 K (50%; +255 K) in 8 of decomposition, or 126 K (24%; +37 K) with graphite, against 86 K. Temperatures outside 50 to 650 °C count as those ends, and without graphite 9 of the 15 precursors didn't decompose below 650 °C. Most of the processes that grew the metal burn the ligands of Ru, Rh or Ir, and none confirms the model's growth from a chloride, or of a silicide or an aluminide. The model also missed our pass mark on published processes for Co, Cu, Ni, Pt, W and four nitrides, with no silicide or aluminide among them. They were listed beforehand, but the model was then changed after runs on closely related cycles, and a few weren't calculated. In rev-vdW-DF2 it grew the metal in 13 of 15 that did (7 if every adsorbate crowds every other, and 4 in RPBE), though two of those were only a Cu precursor's own decomposition. The count stayed at 13 until more of nitrogen's steps were added, which made it 14, but that came after these results had been seen, so the gain is no test. It grew the metal in just 2 of 12 more that had been set aside as poorer tests. It grew a conducting nitride in 2 of 10 that did, and only from 450 °C. Of 28 that gave an oxide, another nitride or nothing, it wrongly grew the conductor in 11 (4 with that crowding), and nothing in 14. With O₂ or O₃ as the only co-reactant, all 12 processes of Co, Cu, Ni and W really gave oxides, but it gave the metal in 7. It was off by a mean 122 K (23% of the absolute temperature; +89 K with its sign) in 11 lowest reported temperatures of growth, most of all on the nitrides, against 79 K for guessing their median. In 11 temperatures of decomposition, many only bounds and none on Cu or Ni, it was off by 264 K (51%; +264 K), or 135 K (26%; +84 K) with graphite, against 66 K. Those figures count as 650 °C the 2 that didn't grow below that, and the 7 that didn't decompose (1 with graphite)."], "members": [{"member": "Rh(100)", "note": "No temperature can be given in RPBE. With shared crowding, 573 K. The precursor's carbon has no sink in the model's main runs, so any that stays shuts the face, and limits the growth by assumption. A lack of deposition by the precursor alone, or a window's upper end, is therefore no sign that it's stable. In the other limit, if its carbon can also become graphite with no barrier, which may be too easy, the precursor alone first goes on depositing at 275 °C in rev-vdW-DF2. Only bare C atoms and chains become graphite, so any other fragments can jam the face, and delay that by over 100 K.", "rev-vdW-DF2": 548.0, "r²SCAN+rVV10": 598.0, "optB88-vdW": 548.0}, {"member": "Rh(111)", "note": "No temperature can be given in RPBE. The precursor's carbon has no sink in the model's main runs, so any that stays shuts the face, and limits the growth by assumption. A lack of deposition by the precursor alone, or a window's upper end, is therefore no sign that it's stable. In the other limit, if its carbon can also become graphite with no barrier, which may be too easy, the precursor alone first goes on depositing at 325 °C in rev-vdW-DF2. Only bare C atoms and chains become graphite, so any other fragments can jam the face, and delay that by over 100 K.", "rev-vdW-DF2": 598.0, "r²SCAN+rVV10": 623.0, "optB88-vdW": 623.0}, {"member": "Rh(211)", "note": "No temperature can be given in RPBE. In the model all sites are alike, and each fragment and top has the best place that was found, so on this face every site can act as the step's edge, and the terraces have no paths of their own. As the precursor lands, a ligand already lets go of much of its hold on the metal, so its binding includes that, and its first barriers aren't those of the whole molecule. Whether a search finds such a form is partly chance, and can make similar precursors' binding differ by over 2 eV. The precursor's carbon has no sink in the model's main runs, so any that stays shuts the face, and limits the growth by assumption. A lack of deposition by the precursor alone, or a window's upper end, is therefore no sign that it's stable. In the other limit, if its carbon can also become graphite with no barrier, which may be too easy, the precursor alone first goes on depositing at 275 °C in rev-vdW-DF2. Only bare C atoms and chains become graphite, so any other fragments can jam the face, and delay that by over 100 K.", "rev-vdW-DF2": 548.0, "r²SCAN+rVV10": 573.0, "optB88-vdW": 548.0}], "agreement": {"margin": 25.0, "all methods": {"on_each_member's_sign": {"agree": 3, "disagree": 0}, "on_each_pair's_order": {"agree": 1, "disagree": 0, "too_close_to_tell": 2}}, "r²SCAN+rVV10 against rev-vdW-DF2": {"on_each_member's_sign": {"agree": 3, "disagree": 0}, "on_each_pair's_order": {"agree": 1, "disagree": 0, "too_close_to_tell": 2}, "mean_difference": 33.3, "mean_absolute_difference_as_percent_of_the_mean_size": 5.9, "mean_absolute_difference_in_changes_between_members_as_percent_of_their_mean_size": 50.0}, "optB88-vdW against rev-vdW-DF2": {"on_each_member's_sign": {"agree": 3, "disagree": 0}, "on_each_pair's_order": {"agree": 2, "disagree": 0, "too_close_to_tell": 1}, "mean_difference": 8.33, "mean_absolute_difference_as_percent_of_the_mean_size": 1.5, "mean_absolute_difference_in_changes_between_members_as_percent_of_their_mean_size": 50.0}}}, {"quantity": "the width of the film's window of self-limited growth up to 400 °C, in K (25 for each temperature in it)", "methods_and_checks": ["Our own mean-field simulations of thermal ALD on one face of the film, every 25 °C from 50 to 650 °C, with rate constants from plane-wave DFT: rev-vdW-DF2's structures and vibrations, and each functional's single points. Doses are 10 Pa of the precursor for 2 s and 100 Pa of each co-reactant for 10 s. optB88-vdW is close kin to rev-vdW-DF2, and RPBE has no dispersion, which can give a molecule a false barrier to landing. The model has only the film's own surface and buries free carbon only where a quantity says so, so it can miss the decomposition that ends a real window. It assumes that by-products never return, so that an uphill cycle can run, that a dose of Si or B limits itself, and that just one layer of a compound film can react in a cycle, and mixes freely. It also assumes that H and a co-reactant's own species don't crowd the precursor's, though in DFT's layers they do. Many windows rest on that, so a note gives rev-vdW-DF2's value with shared crowding where it differs. Each cycle has its own list of steps, whose choice can change a carbon-bearing precursor's growth hundreds of times, and decide whether there is any. A full layer can jam, since a step's products need their whole size in it, which can give a false lack of growth. Growth can be very sensitive to those sizes: making one residue 7% smaller cut one cycle's a hundredfold, and giving fragments that differ only in H their own sizes, in place of one, moved some onsets by over 200 K, in several functionals alike. Growth counts as the film's where it's near its composition, the precursor doesn't go on depositing with its residues, and no one foreign solid stays favoured, with over one atom a nm² of its foreign elements on the face, through all the doses (in unlimited growth, the precursor's) of the last cycle, or of most of the last ones where they swing. One usually is after some dose, so a real film may be impure. Growth doesn't count as self-limited where a longer dose of the precursor, or of a co-reactant with Al or Zn, was found to raise the deposit steeply, to several layers. All four functionals put every checked deposition from a halide, a carbonyl or RuO4 too far uphill, by about half of its enthalpy's mean size, so a lack of growth, or etching, may be false even where they agree. This model missed our pass mark against published processes (70% of each outcome right, and temperatures within 50 K, better than guessing their median and 75% in order). So did an earlier version, whose cases guided its changes. It ran at its own doses, on flat faces, and is fitted to no case, but wasn't built blind to any. Growth counted, self-limited or not, at any temperature that the paper tried, unless one foreign solid stayed favoured. The figures are rev-vdW-DF2's. Its new cases are too few for a pass. Of 6 processes that grew the metal, it grew it in 3, but all of those are just old cases with one more dose. In 6 that grew an oxide or a nitride, it grew no metal, but nothing else either. For 7 precursors, its temperatures of decomposition were a mean 219 K from the published ones (42% of the absolute temperature; +162 K with its sign), or 120 K (23%; +40 K) if their carbon can become graphite, against 85 K for guessing their median. Many of the published ones are only upper bounds, and one is disputed. On the old cases, which are no test of the changes, it grew the metal in 19 of the 24 that did (RPBE in 4, and rev-vdW-DF2 in 2 if every adsorbate crowds every other), and wrongly in 3 of the 11 that didn't. It was off by 78 K (16%; +58 K) in 18 lowest reported temperatures of growth, against 47 K for guessing, and by 267 K (50%; +255 K) in 8 of decomposition, or 126 K (24%; +37 K) with graphite, against 86 K. Temperatures outside 50 to 650 °C count as those ends, and without graphite 9 of the 15 precursors didn't decompose below 650 °C. Most of the processes that grew the metal burn the ligands of Ru, Rh or Ir, and none confirms the model's growth from a chloride, or of a silicide or an aluminide. The model also missed our pass mark on published processes for Co, Cu, Ni, Pt, W and four nitrides, with no silicide or aluminide among them. They were listed beforehand, but the model was then changed after runs on closely related cycles, and a few weren't calculated. In rev-vdW-DF2 it grew the metal in 13 of 15 that did (7 if every adsorbate crowds every other, and 4 in RPBE), though two of those were only a Cu precursor's own decomposition. The count stayed at 13 until more of nitrogen's steps were added, which made it 14, but that came after these results had been seen, so the gain is no test. It grew the metal in just 2 of 12 more that had been set aside as poorer tests. It grew a conducting nitride in 2 of 10 that did, and only from 450 °C. Of 28 that gave an oxide, another nitride or nothing, it wrongly grew the conductor in 11 (4 with that crowding), and nothing in 14. With O₂ or O₃ as the only co-reactant, all 12 processes of Co, Cu, Ni and W really gave oxides, but it gave the metal in 7. It was off by a mean 122 K (23% of the absolute temperature; +89 K with its sign) in 11 lowest reported temperatures of growth, most of all on the nitrides, against 79 K for guessing their median. In 11 temperatures of decomposition, many only bounds and none on Cu or Ni, it was off by 264 K (51%; +264 K), or 135 K (26%; +84 K) with graphite, against 66 K. Those figures count as 650 °C the 2 that didn't grow below that, and the 7 that didn't decompose (1 with graphite)."], "members": [{"member": "Rh(100)", "note": "The precursor's carbon has no sink in the model's main runs, so any that stays shuts the face, and limits the growth by assumption. A lack of deposition by the precursor alone, or a window's upper end, is therefore no sign that it's stable. In the other limit, if its carbon can also become graphite with no barrier, which may be too easy, the precursor alone first goes on depositing at 275 °C in rev-vdW-DF2. Only bare C atoms and chains become graphite, so any other fragments can jam the face, and delay that by over 100 K. At 500 °C in optB88-vdW the cycles don't settle, but swing, and their mean is given. Such swings need the model's uniform layer, and may not be real. Near or below the simulated amounts of N*, DFT's layers rebuild the face or react, so their saturation is unsure, and a real face may go on reacting.", "rev-vdW-DF2": 0.0, "r²SCAN+rVV10": 0.0, "optB88-vdW": 0.0, "RPBE": 0.0}, {"member": "Rh(111)", "note": "With shared crowding, 0 K. The precursor's own deposition leaves 0 K of rev-vdW-DF2's window if its carbon can also become graphite with no barrier. At 400 °C rev-vdW-DF2 favours solid C after Rh(EtCp)(cod), by 0.83 eV an atom. The model keeps such atoms on top, for another dose to remove, so a real film may be less pure, or that solid. The precursor's carbon has no sink in the model's main runs, so any that stays shuts the face, and limits the growth by assumption. A lack of deposition by the precursor alone, or a window's upper end, is therefore no sign that it's stable. In the other limit, if its carbon can also become graphite with no barrier, which may be too easy, the precursor alone first goes on depositing at 325 °C in rev-vdW-DF2. Only bare C atoms and chains become graphite, so any other fragments can jam the face, and delay that by over 100 K. At 375 °C in rev-vdW-DF2; 375 to 400 °C in r²SCAN+rVV10; 350 to 400 °C in optB88-vdW the cycles don't settle, but swing, and their mean is given. Such swings need the model's uniform layer, and may not be real.", "rev-vdW-DF2": 25.0, "r²SCAN+rVV10": 0.0, "optB88-vdW": 25.0, "RPBE": 0.0}, {"member": "Rh(211)", "note": "With shared crowding, 0 K. The precursor's own deposition leaves 0 K of rev-vdW-DF2's window if its carbon can also become graphite with no barrier. At 400 °C rev-vdW-DF2 favours solid C after Rh(EtCp)(cod), by 0.73 eV an atom. The model keeps such atoms on top, for another dose to remove, so a real film may be less pure, or that solid. In the model all sites are alike, and each fragment and top has the best place that was found, so on this face every site can act as the step's edge, and the terraces have no paths of their own. As the precursor lands, a ligand already lets go of much of its hold on the metal, so its binding includes that, and its first barriers aren't those of the whole molecule. Whether a search finds such a form is partly chance, and can make similar precursors' binding differ by over 2 eV. The precursor's carbon has no sink in the model's main runs, so any that stays shuts the face, and limits the growth by assumption. A lack of deposition by the precursor alone, or a window's upper end, is therefore no sign that it's stable. In the other limit, if its carbon can also become graphite with no barrier, which may be too easy, the precursor alone first goes on depositing at 275 °C in rev-vdW-DF2. Only bare C atoms and chains become graphite, so any other fragments can jam the face, and delay that by over 100 K. At 350 °C in optB88-vdW the cycles don't settle, but swing, and their mean is given. Such swings need the model's uniform layer, and may not be real.", "rev-vdW-DF2": 50.0, "r²SCAN+rVV10": 25.0, "optB88-vdW": 75.0, "RPBE": 0.0}], "agreement": {"margin": 25.0, "all methods but RPBE": {"on_each_member's_sign": {"agree": 0, "disagree": 0, "too_close_to_tell": 3}, "on_each_pair's_order": {"agree": 0, "disagree": 0, "too_close_to_tell": 3}}, "all methods": {"on_each_member's_sign": {"agree": 0, "disagree": 0, "too_close_to_tell": 3}, "on_each_pair's_order": {"agree": 0, "disagree": 0, "too_close_to_tell": 3}}, "r²SCAN+rVV10 against rev-vdW-DF2": {"on_each_member's_sign": {"agree": 0, "disagree": 0, "too_close_to_tell": 3}, "on_each_pair's_order": {"agree": 0, "disagree": 0, "too_close_to_tell": 3}, "mean_difference": -16.7, "mean_absolute_difference_as_percent_of_the_mean_size": null, "mean_absolute_difference_in_changes_between_members_as_percent_of_their_mean_size": 50.0}, "optB88-vdW against rev-vdW-DF2": {"on_each_member's_sign": {"agree": 1, "disagree": 0, "too_close_to_tell": 2}, "on_each_pair's_order": {"agree": 1, "disagree": 0, "too_close_to_tell": 2}, "mean_difference": 8.33, "mean_absolute_difference_as_percent_of_the_mean_size": null, "mean_absolute_difference_in_changes_between_members_as_percent_of_their_mean_size": 50.0}, "RPBE against rev-vdW-DF2": {"on_each_member's_sign": {"agree": 0, "disagree": 0, "too_close_to_tell": 3}, "on_each_pair's_order": {"agree": 0, "disagree": 0, "too_close_to_tell": 3}, "mean_difference": -25.0, "mean_absolute_difference_as_percent_of_the_mean_size": null, "mean_absolute_difference_in_changes_between_members_as_percent_of_their_mean_size": 100.0}}}]}